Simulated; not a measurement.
{"formula": "Ca3InSb3", "space_group": "Pnma", "property": "effective masses", "method": {"name": "r²SCAN+rVV10 without spin–orbit coupling or phonons, as the bare bands' conductivity masses, averaged over each edge's carriers at 300 K", "program": "The DFT code and BoltzTraP2 26.3.1", "known_error": "In our tests against HSE06 with spin–orbit coupling, r²SCAN's mean masses were 8% off for the electrons of 12 semiconductors and 13% off for the holes of nine, which were mostly too light."}, "notes": ["A carrier's mass is the harmonic mean over directions.", "The distance to the next band is the least at one k-point, among the states within 0.1 eV of the edge.", "Spin–orbit coupling on its heavy atoms can change the masses markedly.", "The remaining notes are on the crystal's structure and ground state.", "The ground state's band edges weren't searched for again with spin–orbit coupling, so its gap with that may be too wide. The ground state's two gaps alone don't show whether spin–orbit coupling has inverted the bands.", "With spin–orbit coupling a gap in r²SCAN+rVV10 is usually too narrow, unless the bands are inverted, so it needn't be nearer the real one than the gap without."], "caution": "The crystal's structure or ground state is in some doubt; see the notes after the results.", "values": {"electron_mass_mₑ": 0.27, "electron_masses_by_direction_mₑ": {"along b": 0.15, "along a": 0.34, "along c": 0.67}, "electron_density_of_states_mass_mₑ": 0.34, "effective_density_of_conduction_states_at_300_K_per_cm3": 5.1e+18, "conduction_bottom_at": "Γ", "distance_to_the_next_conduction_band_eV": 0.0, "hole_mass_mₑ": 0.32, "hole_masses_by_direction_mₑ": {"along c": 0.19, "along a": 0.47, "along b": 0.49}, "hole_density_of_states_mass_mₑ": 0.38, "effective_density_of_valence_states_at_300_K_per_cm3": 6e+18, "valence_top_at": "Γ", "distance_to_the_next_valence_band_eV": 0.01}, "structure": {"cell": {"a": 13.027, "b": 4.551, "c": 14.408}, "sites": [["Ca", "4c", 0.0558, 0.25, 0.1129], ["Ca", "4c", 0.2713, 0.25, 0.2817], ["Ca", "4c", 0.3447, 0.25, 0.0012], ["In", "4c", 0.0629, 0.25, 0.7009], ["Sb", "4c", 0.0487, 0.25, 0.3614], ["Sb", "4c", 0.115, 0.25, 0.8946], ["Sb", "4c", 0.2644, 0.25, 0.6204]], "relaxed_in": "r²SCAN+rVV10", "starting_structure": "a guess, made by putting other elements into another crystal's structure, and relaxing or resizing it with learned potentials"}, "ground_state": {"method": "r²SCAN+rVV10", "program": "dft", "energy_above_hull_meV_per_atom": 0, "magnetic_order": "none"}, "notes_on_the_results": {"notes": ["The remaining notes are on the crystal's structure and ground state.", "In r²SCAN+rVV10, a gap as narrow as this crystal's is often half the real one, or less."]}, "run_times": {"this_property": ["r²SCAN+rVV10 single point with band energies, 6 runs (28 atoms, 32 k-points): from 28 s (bands at 24 k-points) to 2.5 min (bands at 320 k-points) on 16 vCPUs, summing to 9.2 min.", "BoltzTraP2, band interpolation and Boltzmann transport (28 atoms, 8 bands, 493 irreducible k-points): 12 s on 4 vCPUs (AMD EPYC).", "Together these used 2.5 vCPU-hours."]}}